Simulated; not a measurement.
{"reaction": "Pt(CH3)2(CO)2 + H2 → PtH2(CH3)2(CO)2", "what": "Oxidative addition in the gas: the metal inserts into the H–H bond of H2.", "about": "One reaction of two uncharged molecules in the gas. The first is a precursor for atomic layer or chemical vapour deposition, a fragment of one or the product of its earlier exchanges, and the other a co-reactant, etchant, by-product or radical that it may meet. Such reactions run where doses overlap, and are only analogues of those on a surface. The reaction was listed by rule, so the same pair may react faster in another way, and its molecules may never have been made. Each is taken as a monomer, though some, such as BH3 and many of Al's, dimerise. Formulas show which atoms are joined, and no multiple bonds.", "method": {"program": "PySCF 2.15.1, in Gaussian basis sets with density fitting. Elements beyond Kr have scalar-relativistic core potentials, and lighter ones no relativity.", "search": "The learned potential OrbMol-v2 searched each molecule's shapes, conformers and spins. It sought the path from random guesses with the bonds half made, and by drawing the free molecules together, and followed each saddle down on both sides. Isomers of one complex are taken to interconvert freely.", "structures": "The lowest few forms of each molecule and the lowest path's saddles were relaxed in ωB97X-D3(BJ), in def2-TZVP with def2-SVP on C and H. So were that path's intermediates, and the reactants' complex and the deepest one where the potential binds them by over 34 kJ/mol, in one whole spin. That functional also gave the harmonic vibrations (by finite differences), the dipoles, the Mayer bond orders and the Hirshfeld charges, whose free atoms are spherical, spin-restricted Hartree–Fock ones.", "energies": "Single points on those structures in def2-TZVPD, with no counterpoise correction. ωB97M-V is the main method, and each molecule has the spin that is lowest in it. Open shells are unrestricted, and so is a singlet saddle, pair's complex or molecule with a partly filled d shell, where ωB97X-D3(BJ) finds that lower. Those states were tested for stability only in that functional, from which the others start. The d⁰ molecules of Cr, Ru and Os were tested too, unless a doubt says otherwise, but are taken as open shells only where all four functionals prefer that by 8 kJ/mol or more, since exact exchange favours it. Other singlet molecules are restricted and untested. r²SCAN has no exact exchange, and usually puts barriers too low. Spin–orbit coupling is left out, but for the levels of free O, OH and halogen atoms, which are from separate first-order PBE0 runs in our DFT code.", "CCSD(T)": "On restricted Hartree–Fock orbitals with a frozen core, in def2-TZVPP, plus MP2's change on going to def2-QZVPP. It isn't extrapolated to a complete basis. Transition metals' outer s and p shells, and the d shells of Ga to Br and In to I, are correlated in these valence bases with no counterpoise correction, which overbinds their saddles and complexes (by up to 26 kJ/mol, or 39%, in a few tests in MP2).", "thermal_terms": "Ideal gases at 1 bar, of rigid rotors with unscaled harmonic vibrations, each in one conformer. The entropy of modes under about 100 cm⁻¹ is damped by Grimme's formula. All the methods share these terms.", "rates": "Transition-state theory from the free reactants over each saddle, with Eckart's tunnelling. That is in series with their meeting, as hard spheres 5 Å across, and with the products' parting, by detailed balance with such a meeting (or for a single product, with its falling apart at kT/h). They're forward rates, in the limit of high pressure, with any complex in a steady state. An error of 10 kJ/mol changes one eightfold at 300 °C. The shared entropies' error can be tenfold too, and isn't in the spread."}, "known_errors": ["Against measurements on small molecules, ωB97M-V missed three of our five marks. Its reaction enthalpies are off by 7 kJ/mol on average (8%) in 27 cases with no transition metal, which passed, and by 20 (24%) in 14 with one, which missed. Its 16 rates of abstraction are off threefold on average, which passed. Its 12 other rates are off twentyfold, and their changes between like cases by 106%, which missed. The worst are its only two of transition metals: Ti(NMe2)4 with NH3 is ten million times too slow, for no known reason, and Fe(CO)4 with H2, which changes spin, 20,000 times too fast. Its 20 activation energies are off by 7 kJ/mol (42%), which missed. In that order CCSD(T), which lacks that Ti case, is off by 6%, 16%, elevenfold, eightfold and 21%. Four more cases have no calculated rate. Nearly all the rates are of silanes and germanes, and none is of Mo, W, Ru, Rh or Ir, nor of an exchange between centres, a silylation, an addition to an oxo or a transfer of O.", "In 47 random cases with a rate, most of them small, a separate search from other random starts gave one over ten times higher in 1 (2%), by 300,000 times, and over ten times lower in 2.", "DFT refines only the potential's lowest saddle for a stage, unless that fails. "], "molecules": {"Pt(CH3)2(CO)2": {"spin": "singlet", "charges_e": ["Pt +0.27"], "dipole_D": 1.46, "symmetry_number": 2}, "H2": {"spin": "singlet", "reacting_bonds": ["H–H 0.76 Å, order 1.00"], "dipole_D": 0.0, "symmetry_number": 2}, "PtH2(CH3)2(CO)2": {"spin": "singlet", "reacting_bonds": ["Pt–H 1.63 Å, order 0.76", "Pt–H 1.57 Å, order 0.82"], "charges_e": ["Pt +0.35"], "dipole_D": 1.47, "symmetry_number": 1}}, "the_parted_bond_in_the_product": "H–H 2.16 Å, order 0.03", "reaction_enthalpy_at_298_K_kJ_mol": {"ωB97M-V": 65.3, "PW6B95-D3(BJ)": 79.8, "PBE0-D3(BJ)": 64.4, "r²SCAN-D4": 61.8, "CCSD(T)": 60.3, "range": "19.5 kJ/mol, 29% of their mean size", "signs": "agree"}, "of_which_zero_point_kJ_mol": 19.6, "reaction_entropy_at_298_K_J_mol_K": -113.6, "ωB97M-V_reaction_free_energy_at_1_bar_kJ_mol": {"100 °C": 108.1, "200 °C": 120.3, "300 °C": 132.7, "400 °C": 145.1}, "paths": [{"whole_spin": "singlet", "tries": 192, "path": "The lowest found. A lower one may exist.", "stages": [{"saddle_between": "the reactants' complex and the product, by descents on the potential, whose saddle is like this one", "imaginary_mode_cm-1": "651i", "enthalpy_over_the_free_reactants_at_298_K_kJ_mol": {"ωB97M-V": 107.5, "PW6B95-D3(BJ)": 122.4, "PBE0-D3(BJ)": 105.2, "r²SCAN-D4": 105.4, "CCSD(T)": 106.5, "range": "17.2 kJ/mol, 16% of their mean size", "signs": "agree"}, "of_which_zero_point_kJ_mol": 9.7, "entropy_at_298_K_J_mol_K": -125.0, "parting": ["H–H 1.05 Å, order 0.47"], "forming": ["Pt–H 1.66 Å, order 0.50", "Pt–H 1.66 Å, order 0.50"], "charge_on_the_first_reactants_atoms_e": -0.02, "structure_Å": "Pt 0.00 0.00 0.00; C 1.57 -1.47 -0.08; H 2.55 -1.00 0.05; H 1.45 -2.24 0.69; H 1.57 -1.98 -1.06; C -1.50 1.54 -0.03; H -2.00 1.58 -1.01; H -1.05 2.53 0.16; H -2.28 1.38 0.73; C 0.43 0.41 1.88; O 0.69 0.66 2.95; C -1.37 -1.39 -0.23; O -2.15 -2.20 -0.39; H 0.41 0.44 -1.55; H 0.98 1.02 -0.88"}]}], "rates": {"°C": [100, 200, 300, 400], "log10_rate_constant_cm3_per_molecule_and_s": {"ωB97M-V": [-27.9, -24.6, -22.4, -20.9], "PW6B95-D3(BJ)": [-30.0, -26.2, -23.8, -22.0], "PBE0-D3(BJ)": [-27.6, -24.3, -22.2, -20.7], "r²SCAN-D4": [-27.6, -24.4, -22.2, -20.7], "CCSD(T)": [-27.7, -24.5, -22.3, -20.8], "range": [2.4, 1.9, 1.6, 1.3]}, "ωB97M-V_log10_chance_per_collision": [-19.1, -15.8, -13.7, -12.2], "ωB97M-V_limited_at_300_°C_by": "a saddle", "ωB97M-V_tunnelling_factor_at_the_highest_saddle": [1.3, 1.2, 1.1, 1.1]}, "doubts": ["A single product has to lose its energy in collisions, so at a reactor's low pressure the rate can be far lower, or the product may fall apart in another way."], "run_times": ["search over shapes, conformers and spins, with the learned potential OrbMol-v2, 3 runs (2 to 15 atoms): 12 to 77 s each on 4 vCPUs (AMD EPYC, Intel Xeon).", "ωB97X-D3(BJ) relaxations and vibrations, and single points in four functionals, in PySCF, 2 runs (13 to 15 atoms): 477 to 1,731 s each on 8 vCPUs (AMD EPYC).", "ωB97X-D3(BJ) relaxations and vibrations, and single points in four functionals, in PySCF (2 atoms): 8 s on 4 vCPUs (AMD EPYC).", "search for a reaction's path, with the learned potential OrbMol-v2, 2 runs (15 atoms): 368 to 613 s each on 16 vCPUs (AMD EPYC).", "ωB97X-D3(BJ) saddle search and vibrations, and single points in four functionals, in PySCF (15 atoms): 423 s on 8 vCPUs (AMD EPYC).", "CCSD(T) in a triple-zeta basis, and MP2 in that and a quadruple-zeta one, in PySCF, 3 runs (13 to 15 atoms): 2,012 to 2,988 s each on 16 vCPUs (AMD EPYC, Intel Xeon).", "CCSD(T) in a triple-zeta basis, and MP2 in that and a quadruple-zeta one, in PySCF (2 atoms): 4 s on 4 vCPUs (AMD EPYC)."]}